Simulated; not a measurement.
{"property": "wetting of a surface by a metal: the energies of its first pseudomorphic layers", "metal": "Au", "substrate": "Ru(0001)", "series": ["Whole layers on Ru(0001), by the metal", "Whole layers of Au, by the substrate"], "slab": "The slab was cut from the bulk crystal, and its lowest 2 atoms are held. Its cell has 8 atoms.", "method": "Plane-wave PAW DFT, with a dipole correction, a 18×18 k-mesh and 0.15 eV of Gaussian smearing, from which the energies are extrapolated to none. r²SCAN+rVV10 (cutoff 450 eV) chose the structures. PBEsol (420 eV), rev-vdW-DF2 (420 eV) and RPBE (420 eV) relaxed those again wherever they give a value, with no wider search. Each of these has its own lattice constant, with r²SCAN+rVV10's c/a. In the DFT code each final energy had a search for lower electronic states with collinear spins, which doesn't try every magnetic order. There is no spin–orbit, zero-point or thermal term, and no vibrations were calculated. The free atom is in each method's lowest state, which needn't be the real atom's.", "search": "Each layer has one atom in the face's smallest cell. It was relaxed from each deep hollow of the best stack so far. Each method then relaxed the best again from a shifted start with no symmetry, while the other places may be saddles. The buried layer began as the first, with its atom and the substrate's top one swapped. The face's smallest cell allows nothing with a longer period, such as a slightly denser or looser layer, a dislocation, a ripple, or an alloy or antiferromagnetic order within a layer, any of which could lie lower. The clean face is unreconstructed too, which favours wetting where the real one reconstructs.", "definitions": "A layer's energy is the best stack's with it less the best without it, for each atom, over the unstrained bulk metal. If the first is negative, a whole layer is lower than large islands on this bare surface, so the metal wets it in equilibrium. If it's positive, this pseudomorphic layer alone doesn't wet.", "known_errors": "This method missed our own mark against measurements. In r²SCAN+rVV10 the first layer's sign gave the observed growth in 29 of 35 pairs, and wrongly said 'wets' in 1 and 'does not wet' in 5, while guessing that metals alone are wetted gets 29. Most of the latter misses are cobalt's. Real growth needn't be in equilibrium, and no nitride or carbide was among those pairs. On twelve of their own faces, metals' layers, which should be zero, were within 0.04 eV of it (about 1% of their cohesive energies). The smallest cell can hold a layer that isn't stable. Growing a stack layer by layer can miss a lower one. ", "doubts": ["Some of these results are doubtful; see the notes after them."], "layers'_energies_over_the_bulk_metal_eV": {"layer 1": {"r²SCAN+rVV10": -0.41, "PBEsol": -0.45, "rev-vdW-DF2": -0.42, "RPBE": -0.39}, "layer 2": {"r²SCAN+rVV10": 0.02, "PBEsol": 0.04, "rev-vdW-DF2": 0.04, "RPBE": 0.04}, "layer 3": {"r²SCAN+rVV10": 0.13, "PBEsol": 0.14, "rev-vdW-DF2": 0.14, "RPBE": 0.13}}, "agreement_on_the_sign": {"layer 1": "all 4 methods agree", "layer 2": "too close to tell, as a value is within 0.04 eV of zero", "layer 3": "all 4 methods agree"}, "first_layer's_change_of_the_surface_energy_J_per_m2": {"r²SCAN+rVV10": -1.05, "PBEsol": -1.16, "rev-vdW-DF2": -1.05, "RPBE": -0.98}, "first_layer's_binding_against_free_atoms_eV": {"r²SCAN+rVV10": 4.23, "PBEsol": 4.19, "rev-vdW-DF2": 3.79, "RPBE": 2.85}, "first_layer_buried_under_the_substrate's_top_layer_over_lying_on_it_eV": {"r²SCAN+rVV10": 1.41, "PBEsol": 1.52, "rev-vdW-DF2": 1.47, "RPBE": 1.44}, "free_atom's_unpaired_electrons": {"r²SCAN+rVV10": 1.0, "PBEsol": 1.0, "rev-vdW-DF2": 1.0, "RPBE": 1.0}, "bulk_metal_cohesive_energy_eV": {"r²SCAN+rVV10": 3.82, "PBEsol": 3.73, "rev-vdW-DF2": 3.37, "RPBE": 2.46}, "in_r²SCAN+rVV10": {"surface_cell_ang": [[2.697, 0.0], [1.348, 2.335]], "bulk_metal": "fcc, with a = 4.101 Å", "principal_strains_of_the_layers_percent": {"against its own fcc (111)": [-7.0, -7.0]}, "clean_slab": {"work_function_eV": 5.11}, "with 1 layer": {"neighbours_beneath_from_the_first_layer_up": ["1 Ru at 2.90 Å and 2 Ru at 2.91 Å"], "top_layer's_other_places_over_this_one_eV": {"3 Ru at 2.90 Å, and straight above Ru at a depth of 4.48 Å": 0.0}, "bader_charges_from_the_first_layer_up_e": [-0.12], "Hirshfeld_moments_from_the_first_layer_up_muB": [0.0], "top_layer's_d_band_centre_within_-10_to_8_eV_of_the_Fermi_level_eV": -4.22, "work_function_eV": 5.11, "atoms_ang": ["Ru 0.000 0.000 2.000", "Ru 2.697 1.557 4.127", "Ru 0.000 -0.004 6.244", "Ru 2.697 1.550 8.383", "Ru 0.000 -0.011 10.504", "Ru 2.697 1.543 12.643", "Ru 0.000 -0.016 14.777", "Ru 2.697 1.540 16.815", "Au 5.393 3.093 19.270"]}, "with 2 layers": {"neighbours_beneath_from_the_first_layer_up": ["3 Ru at 2.89 Å", "2 Au at 3.11 Å and 1 Au at 3.12 Å, and straight above Ru at a depth of 7.17 Å"], "top_layer's_other_places_over_this_one_eV": {"2 Au at 3.11 Å and 1 Au at 3.16 Å, and straight above Ru at a depth of 5.15 Å": 0.01}, "bader_charges_from_the_first_layer_up_e": [-0.09, -0.03], "Hirshfeld_moments_from_the_first_layer_up_muB": [0.0, 0.0], "top_layer's_d_band_centre_within_-10_to_8_eV_of_the_Fermi_level_eV": -3.97, "work_function_eV": 5.36, "atoms_ang": ["Ru 0.000 0.000 2.000", "Ru 2.697 1.557 4.127", "Ru 0.000 0.000 6.244", "Ru 2.697 1.558 8.382", "Ru 0.000 0.001 10.503", "Ru 2.697 1.558 12.645", "Ru 0.000 0.002 14.775", "Ru 2.697 1.559 16.817", "Au 5.393 3.116 19.250", "Au 8.090 4.686 21.948"]}, "with 3 layers": {"neighbours_beneath_from_the_first_layer_up": ["2 Ru at 2.88 Å and 1 Ru at 2.89 Å", "2 Au at 3.04 Å and 1 Au at 3.09 Å, and straight above Ru at a depth of 7.10 Å", "1 Au at 3.15 Å and 2 Au at 3.18 Å, and straight above Au at a depth of 5.39 Å"], "top_layer's_other_places_over_this_one_eV": {"1 Au at 3.13 Å and 2 Au at 3.20 Å": 0.0}, "bader_charges_from_the_first_layer_up_e": [-0.09, -0.01, -0.02], "Hirshfeld_moments_from_the_first_layer_up_muB": [0.0, 0.0, 0.0], "top_layer's_d_band_centre_within_-10_to_8_eV_of_the_Fermi_level_eV": -3.83, "work_function_eV": 5.5, "atoms_ang": ["Ru 0.000 0.000 2.000", "Ru 2.697 1.557 4.127", "Ru 0.000 0.001 6.244", "Ru 2.697 1.559 8.382", "Ru 0.000 0.003 10.503", "Ru 2.697 1.560 12.646", "Ru 0.000 0.004 14.774", "Ru 2.697 1.561 16.820", "Au 5.393 3.125 19.249", "Au 8.090 4.748 21.878", "Au 9.438 5.570 24.638"]}, "with the buried layer": {"top_atoms_ang": ["Ru 2.697 1.554 12.641", "Ru 0.000 -0.003 14.697", "Au 2.697 1.552 17.112", "Ru 5.393 3.109 19.502"]}}, "notes_on_the_results": {"doubts": ["With the stack of 3, a layer moved from r²SCAN+rVV10's structure by 0.7 Å in RPBE, so that energy is of another structure, which also affects any that is counted from it."]}, "run_times": ["r²SCAN+rVV10 relaxation of a bulk metal in the DFT code, 2 runs (1 to 2 atoms): 8 to 12 s each on 8 vCPUs (AMD EPYC).", "r²SCAN+rVV10 relaxation of a clean slab (8 atoms): 75 s on 16 vCPUs (AMD EPYC).", "r²SCAN+rVV10 relaxation of whole layers, with the search for lower states, in the DFT code, 9 runs (9 to 11 atoms): 117 to 304 s each on 8 vCPUs (AMD EPYC).", "r²SCAN+rVV10 relaxation of whole layers from a shifted start, with no symmetry, in the DFT code, 4 runs (9 to 11 atoms): 42 to 215 s each on 8 vCPUs (AMD EPYC).", "PBEsol relaxation of a bulk metal in the DFT code, 2 runs (1 to 2 atoms): 7 to 8 s each on 8 vCPUs (AMD EPYC).", "PBEsol relaxation of a clean slab (8 atoms): 5 s on 16 vCPUs (AMD EPYC).", "PBEsol relaxation of whole layers, with the search for lower states, in the DFT code, 4 runs (9 to 11 atoms): 61 to 175 s each on 8 vCPUs (AMD EPYC).", "PBEsol relaxation of whole layers from a shifted start, with no symmetry, in the DFT code, 4 runs (9 to 11 atoms): 37 to 160 s each on 8 vCPUs (AMD EPYC).", "rev-vdW-DF2 relaxation of a bulk metal in the DFT code, 2 runs (1 to 2 atoms): 7 to 9 s each on 8 vCPUs (AMD EPYC).", "rev-vdW-DF2 relaxation of a clean slab (8 atoms): 6 s on 16 vCPUs (AMD EPYC).", "rev-vdW-DF2 relaxation of whole layers, with the search for lower states, in the DFT code, 4 runs (9 to 11 atoms): 58 to 209 s each on 8 vCPUs (AMD EPYC).", "rev-vdW-DF2 relaxation of whole layers from a shifted start, with no symmetry, in the DFT code, 4 runs (9 to 11 atoms): 44 to 167 s each on 8 vCPUs (AMD EPYC).", "RPBE relaxation of a bulk metal in the DFT code, 2 runs (1 to 2 atoms): 7 to 8 s each on 8 vCPUs (AMD EPYC).", "RPBE relaxation of a clean slab (8 atoms): 5 s on 16 vCPUs (AMD EPYC).", "RPBE relaxation of whole layers, with the search for lower states, in the DFT code, 4 runs (9 to 11 atoms): 59 to 136 s each on 8 vCPUs (AMD EPYC).", "RPBE relaxation of whole layers from a shifted start, with no symmetry, in the DFT code, 4 runs (9 to 11 atoms): 32 to 118 s each on 8 vCPUs (AMD EPYC).", "r²SCAN+rVV10 single point of a clean slab, with the search for lower states, in the DFT code (8 atoms): 68 s on 16 vCPUs (AMD EPYC).", "r²SCAN+rVV10 states of a free atom in the DFT code (1 atoms): 21 s on 8 vCPUs (AMD EPYC).", "PBEsol single point of a clean slab, with the search for lower states, in the DFT code (8 atoms): 31 s on 16 vCPUs (AMD EPYC).", "PBEsol states of a free atom in the DFT code (1 atoms): 10 s on 8 vCPUs (AMD EPYC).", "rev-vdW-DF2 single point of a clean slab, with the search for lower states, in the DFT code (8 atoms): 32 s on 16 vCPUs (AMD EPYC).", "rev-vdW-DF2 states of a free atom in the DFT code (1 atoms): 17 s on 8 vCPUs (AMD EPYC).", "RPBE single point of a clean slab, with the search for lower states, in the DFT code (8 atoms): 35 s on 16 vCPUs (AMD EPYC).", "RPBE states of a free atom in the DFT code (1 atoms): 9 s on 8 vCPUs (AMD EPYC)."]}